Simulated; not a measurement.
{"formula": "Ta10Ge7", "space_group": "P-31m", "property": "orbital make-up of the electronic states", "method": {"name": "r²SCAN, with Löwdin's projections of the states", "program": "our DFT code", "known_error": "In our tests on 61 crystals, our DFT code and VASP agreed within 0.05 eV on a centre and 1 point on a share nine times in ten, but another choice of orbitals often changes a share by 10 to 60% of itself, and typically moves a centre by 0.1 eV, or by 0.3 for an early metal's d and 0.7 for a metal's p."}, "notes": ["Our DFT code projects the states on free atoms' orbitals, made orthogonal by Löwdin's method, and our own script averages over energy, so counts and shares are approximate.", "A shell's centre is the mean energy of the middle 80% of its filled states, over all its element's atoms, and its marks are the means around their 10% and 90% points. Its count includes its share of the bonds, so a formally empty shell has one too.", "Energies are from the Fermi level, and states are counted down to −17 eV. A shell may have gaps between its marks, so its centre is a mean and needn't be a level. Weight in a distant band can pull a mark far out, and the centre too.", "Densities of states are of both spins, and are converged to about 5%, except beside narrow peaks and in dips. Those at the Fermi level are averaged over about 0.1 eV, so beside a steep edge they take in its tail.", "The rest of the states lies in shells that aren't named, such as most elements' outer s, or in no orbital, as between the atoms. Most metals' empty p shells aren't projected on, so their neighbours' counts and shares take in part of that weight.", "These states are calculated without spin–orbit coupling, which would split Ta 5d."], "values": {"filled_shells": {"Ta 5d": {"electrons_per_atom": 4.1, "centre_eV": -2.96, "lower_mark_eV": -7.0, "upper_mark_eV": -0.7}, "Ge 4s": {"electrons_per_atom": 1.3, "centre_eV": -10.16, "lower_mark_eV": -11.7, "upper_mark_eV": -6.4}, "Ge 4p": {"electrons_per_atom": 2.9, "centre_eV": -4.32, "lower_mark_eV": -7.2, "upper_mark_eV": -2.2}}, "states_at_the_fermi_level_per_eV_per_atom": 0.46, "mean_states_per_eV_per_atom_in_ranges_from_the_fermi_level": {"−1.5 to 0 eV": 0.37, "−0.3 to 0 eV": 0.46, "0 to 0.3 eV": 0.43, "0 to 1.5 eV": 0.59}, "shares_at_the_fermi_level_percent": {"Ta 5d": 84, "Ge 4p": 9, "Ge 4s": 1, "the rest": 6}, "states_at_the_fermi_level_per_eV_per_atom_of_its_element": {"Ta 5d": 0.66, "Ge 4s": 0.015, "Ge 4p": 0.1}}, "structure": {"cell": {"a": 7.756, "c": 5.382}, "sites": [["Ta", "2c", "1/3", "2/3", 0], ["Ta", "2d", "1/3", "2/3", 0.5], ["Ta", "6k", 0.2621, 0, 0.2767], ["Ge", "1a", 0, 0, 0], ["Ge", "6k", 0.3925, 0, 0.7551]], "relaxed_in": "r²SCAN", "starting_structure": "a guess, made by putting other elements into another crystal's structure, and relaxing or resizing it with learned potentials"}, "ground_state": {"method": "r²SCAN", "program": "our DFT code", "energy_above_hull_meV_per_atom": 52, "magnetic_order": "none"}, "notes_on_the_results": {"notes": ["Within 1.5 eV of the Fermi level the density of states, per eV and atom and averaged over about 0.1 eV, is highest (0.92) at the upper end of that range. Within 1.5 eV of the Fermi level it is lowest (0.31) at −1.20 eV."]}, "run_times": {"this_property": ["Our DFT code, r²SCAN single point with density of states (17 atoms, 252 k-points, 1,200-point k-mesh for the density of states): 35 s on 16 vCPUs (AMD EPYC)."]}}